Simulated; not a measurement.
{"series": "The (001) films of TaP (TaAs type) whose faces are the two unlike sides of one cut, with the upper ending in Ta, with H on the upper face", "what_changes": "the thickness", "about": "These values are gathered from the members' own records, and the series may have further members that aren't given here. A pair of members is compared in the methods that have both. The methods disagree on it if two put it in opposite orders, each by more than any stated margin, and it's otherwise too close to tell if one is within that margin. Signs are counted likewise. A percentage is null where the mean size is within the margin. Agreement between methods doesn't show that they're right.", "quantities": [{"quantity": "the ballistic conductance per area along [100], in 1/(fΩ m²)", "methods_and_checks": ["Plane-wave DFT in VASP, for perfect, free-standing cuts through the crystal, relaxed in r²SCAN, and scaled to each other method's lattice. The cover has one atom in each repeat of the bare film, or 9.0 per nm². It's perfectly ordered, so it changes the bands but scatters nothing. Its atoms lie 3.3 Å apart, in rows that are 3.3 Å apart and run at 0° to [100] and 90° to [010]. PBEsol+SOC has spin–orbit coupling. Sizes are nominal. The ballistic conductance counts the open channels at 300 K, and isn't a resistivity. It hasn't been checked against measurements."], "members": [{"member": "0.57 nm, of Ta2HP2", "note": "The density hadn't fully settled in the relaxation's last step, so the structure and the moments that are listed with it are less sure. It has moments in r²SCAN, unlike the bulk in these runs. r²SCAN tends to overestimate a metal's moments, so they may be too large or spurious. The methods differ by over half on the largest moment, which is part of their spread. In RPBE two starts ended in different states of the spins. ", "r²SCAN": 0.456, "PBEsol": 0.683, "RPBE": 0.668, "PBEsol+SOC": 0.67}, {"member": "1.14 nm, of Ta4HP4", "note": "Of the bare film. It has moments in r²SCAN, unlike the bulk in these runs. r²SCAN tends to overestimate a metal's moments, so they may be too large or spurious. Of the bare film. The methods differ by over half on the largest moment, which is part of their spread.", "r²SCAN": 0.457, "PBEsol": 0.477, "RPBE": 0.452, "PBEsol+SOC": 0.455}], "agreement": {"margin": 0.001, "all methods": {"on_each_member's_sign": {"agree": 2, "disagree": 0}, "on_each_pair's_order": {"agree": 0, "disagree": 0, "too_close_to_tell": 1}}, "PBEsol against r²SCAN": {"on_each_member's_sign": {"agree": 2, "disagree": 0}, "on_each_pair's_order": {"agree": 0, "disagree": 0, "too_close_to_tell": 1}, "mean_difference": 0.123, "mean_absolute_difference_as_percent_of_the_mean_size": 27.1, "mean_absolute_difference_in_changes_between_members_as_percent_of_their_mean_size": 20700.0}, "RPBE against r²SCAN": {"on_each_member's_sign": {"agree": 2, "disagree": 0}, "on_each_pair's_order": {"agree": 0, "disagree": 0, "too_close_to_tell": 1}, "mean_difference": 0.104, "mean_absolute_difference_as_percent_of_the_mean_size": 23.8, "mean_absolute_difference_in_changes_between_members_as_percent_of_their_mean_size": 21700.0}, "PBEsol+SOC against r²SCAN": {"on_each_member's_sign": {"agree": 2, "disagree": 0}, "on_each_pair's_order": {"agree": 0, "disagree": 0, "too_close_to_tell": 1}, "mean_difference": 0.106, "mean_absolute_difference_as_percent_of_the_mean_size": 23.7, "mean_absolute_difference_in_changes_between_members_as_percent_of_their_mean_size": 21600.0}}}, {"quantity": "the ballistic conductance per area along [010], in 1/(fΩ m²)", "methods_and_checks": ["Plane-wave DFT in VASP, for perfect, free-standing cuts through the crystal, relaxed in r²SCAN, and scaled to each other method's lattice. The cover has one atom in each repeat of the bare film, or 9.0 per nm². It's perfectly ordered, so it changes the bands but scatters nothing. Its atoms lie 3.3 Å apart, in rows that are 3.3 Å apart and run at 0° to [100] and 90° to [010]. PBEsol+SOC has spin–orbit coupling. Sizes are nominal. The ballistic conductance counts the open channels at 300 K, and isn't a resistivity. It hasn't been checked against measurements."], "members": [{"member": "0.57 nm, of Ta2HP2", "note": "The density hadn't fully settled in the relaxation's last step, so the structure and the moments that are listed with it are less sure. It has moments in r²SCAN, unlike the bulk in these runs. r²SCAN tends to overestimate a metal's moments, so they may be too large or spurious. The methods differ by over half on the largest moment, which is part of their spread. In RPBE two starts ended in different states of the spins. ", "r²SCAN": 0.33, "PBEsol": 0.442, "RPBE": 0.445, "PBEsol+SOC": 0.446}, {"member": "1.14 nm, of Ta4HP4", "note": "Of the bare film. It has moments in r²SCAN, unlike the bulk in these runs. r²SCAN tends to overestimate a metal's moments, so they may be too large or spurious. Of the bare film. The methods differ by over half on the largest moment, which is part of their spread.", "r²SCAN": 0.294, "PBEsol": 0.322, "RPBE": 0.296, "PBEsol+SOC": 0.308}], "agreement": {"margin": 0.001, "all methods": {"on_each_member's_sign": {"agree": 2, "disagree": 0}, "on_each_pair's_order": {"agree": 1, "disagree": 0}}, "PBEsol against r²SCAN": {"on_each_member's_sign": {"agree": 2, "disagree": 0}, "on_each_pair's_order": {"agree": 1, "disagree": 0}, "mean_difference": 0.07, "mean_absolute_difference_as_percent_of_the_mean_size": 22.4, "mean_absolute_difference_in_changes_between_members_as_percent_of_their_mean_size": 233.3}, "RPBE against r²SCAN": {"on_each_member's_sign": {"agree": 2, "disagree": 0}, "on_each_pair's_order": {"agree": 1, "disagree": 0}, "mean_difference": 0.0585, "mean_absolute_difference_as_percent_of_the_mean_size": 18.8, "mean_absolute_difference_in_changes_between_members_as_percent_of_their_mean_size": 313.9}, "PBEsol+SOC against r²SCAN": {"on_each_member's_sign": {"agree": 2, "disagree": 0}, "on_each_pair's_order": {"agree": 1, "disagree": 0}, "mean_difference": 0.065, "mean_absolute_difference_as_percent_of_the_mean_size": 20.8, "mean_absolute_difference_in_changes_between_members_as_percent_of_their_mean_size": 283.3}}}, {"quantity": "the adsorption energy over half a molecule, in eV", "methods_and_checks": ["Plane-wave DFT in VASP, for perfect, free-standing cuts through the crystal, relaxed in r²SCAN, and scaled to each other method's lattice. The cover has one atom in each repeat of the bare film, or 9.0 per nm². It's perfectly ordered, so it changes the bands but scatters nothing. Its atoms lie 3.3 Å apart, in rows that are 3.3 Å apart and run at 0° to [100] and 90° to [010]. PBEsol+SOC has spin–orbit coupling. Sizes are nominal. The ballistic conductance counts the open channels at 300 K, and isn't a resistivity. It hasn't been checked against measurements."], "members": [{"member": "0.57 nm, of Ta2HP2", "note": "The density hadn't fully settled in the relaxation's last step, so the structure and the moments that are listed with it are less sure. It has moments in r²SCAN, unlike the bulk in these runs. r²SCAN tends to overestimate a metal's moments, so they may be too large or spurious. The methods differ by over half on the largest moment, which is part of their spread. In RPBE two starts ended in different states of the spins. ", "r²SCAN": -1.06, "PBEsol": -1.16, "RPBE": -0.9}, {"member": "1.14 nm, of Ta4HP4", "note": "Of the bare film. It has moments in r²SCAN, unlike the bulk in these runs. r²SCAN tends to overestimate a metal's moments, so they may be too large or spurious. Of the bare film. The methods differ by over half on the largest moment, which is part of their spread.", "r²SCAN": -1.06, "PBEsol": -1.15, "RPBE": -0.9}], "agreement": {"margin": 0.03, "all methods": {"on_each_member's_sign": {"agree": 2, "disagree": 0}, "on_each_pair's_order": {"agree": 0, "disagree": 0, "too_close_to_tell": 1}}, "PBEsol against r²SCAN": {"on_each_member's_sign": {"agree": 2, "disagree": 0}, "on_each_pair's_order": {"agree": 0, "disagree": 0, "too_close_to_tell": 1}, "mean_difference": -0.095, "mean_absolute_difference_as_percent_of_the_mean_size": 9.0, "mean_absolute_difference_in_changes_between_members_as_percent_of_their_mean_size": null}, "RPBE against r²SCAN": {"on_each_member's_sign": {"agree": 2, "disagree": 0}, "on_each_pair's_order": {"agree": 0, "disagree": 0, "too_close_to_tell": 1}, "mean_difference": 0.16, "mean_absolute_difference_as_percent_of_the_mean_size": 15.1, "mean_absolute_difference_in_changes_between_members_as_percent_of_their_mean_size": null}}}]}